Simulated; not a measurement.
{"material": "P-62m TaN(10-10) on P3₁21 BaZnO₂(0001)", "family": "metals on semiconductors and insulators", "design": {"substrate": "BaZnO2", "film": "TaN", "fit": 1}, "method": "One abrupt interface between two stoichiometric slabs in vacuum, at 0 K, with the film strained to the substrate. Indices are on the axes of each space group's standard setting. Each crystal was relaxed beforehand in r²SCAN+rVV10 in VASP. The learned potential PET-MAD ranked its faces and endings, and with D3 chose the arrangement, and but for magnetic metals and some other magnets set the film's thinning and inner displacements and each slab's far face, which DFT holds as they are. r²SCAN+rVV10 in our DFT code (PAW, 480 eV, dipole correction) relaxed up to 6 Å on each side of the interface, and the same atoms of each slab alone, for up to three pairs of endings. The values are those of the pair with the highest work of separation less the cost of its two cuts, which is the potential's less what the bare slabs gain in DFT. Band edges are those of the unstrained bulk crystals in HSE06, plus any spin–orbit shift from r²SCAN in VASP, lined up by the atoms' potentials in each slab's middle, and followed to the interface along any field there.", "check_against_measurements": {"summary": "The barriers were compared with published measurements on 249 pairs, whatever face was measured and with a pair's two barriers related by its measured gap, and were 0.45 eV off for electrons and 0.53 for holes (root mean square), with the largest misses on wide gaps. Their differences between two substrates under one metal beat predicting none, though for electrons only narrowly without the gaps of over 5 eV, but those between two metals on one substrate didn't: they were 0.44 eV off against 0.38, though 70% of those measured at 0.2 eV or more had the right sign. The works were compared with those of 62 pairs, mostly from liquid drops on ceramics or glass and then raised by 28% (the median by which the solid metals' calculated surface energies exceed their liquids' measured surface tensions), and were 0.76 J/m² too high on average, most of all on nitrides, SiC and diamond, and their differences were worse than predicting none (1.04 against 0.54 J/m²). The dipole is unchecked. Where two metals' barriers were calculated to differ by 0.65 eV or more, the measured difference was typically a third of that, so a ranking of metals is the calculation's, and may not hold in real contacts. The 25 electron barriers that were calculated at 0.6 eV or less, with 1.5 eV or more for holes, were 0.5 eV too low on average. About a fifth of the library was added after this comparison: most of its magnets, ordered alloys and semimetals, every crystal of over 24 atoms, and those with Pr, Nd or a noble gas. Eleven electron barriers with those metals, seven of them Cr's, were then 0.77 eV off, or 0.43 without Cr on BN, which was 2.2 eV too low. Three more were stopped unfinished.", "properties": {"electron barrier": {"bar": "missed, with an error in a change of substrate of 0.63 eV, against a bar of 0.40 and 1.31 for predicting no change", "least_change_taken_as_resolved": "0.65 eV"}, "hole barrier": {"bar": "missed, with an error in a change of substrate of 0.80 eV, against a bar of 0.40 and 1.71 for predicting no change", "least_change_taken_as_resolved": "0.8 eV"}}, "failed": {"a barrier's change between two metals on one substrate": "an error of 0.44 eV, against a bar of 0.40 and 0.38 for predicting no change", "work of separation": "an error in a change of 1.04 J/m², against a bar of 0.45 and 0.54 for predicting no change"}}, "known_limit": "Against measurements of liquid metals on crystals with a gap, this method's works of separation did worse than predicting no change. They are those of ideal, clean faces, and can be many times the measured ones, above all on diamond, SiC and nitrides.", "warnings": ["Nothing tests how far the two crystals would react in time, or whether this interface could be grown. Other faces, endings or oxygen contents can give very different values."], "caution": "Some of these results are doubtful; see the notes after them.", "substrate": {"formula": "BaZnO2", "space_group": "P3_121", "lattice_lengths_A": [5.863, 5.863, 6.701], "face": "(0001)", "cells_in_the_ending": 2, "outer_planes_before_relaxing": "O, Zn₂ at 0.8 Å, Ba₂O₂ at 1.8 Å, O₂ at 2.2 Å", "on_the_relaxed_bare_face": "each element's outermost atom lies at a depth of 0.0 Å for O, 0.2 Å for Zn and 0.7 Å for Ba", "hse06_gap_eV": 3.98, "r2scan_rvv10_gap_without_spin_orbit_coupling_eV": 2.82, "spin_orbit_coupling_included": true, "bare_ionisation_energy_eV": 5.79, "bare_electron_affinity_eV": 1.8}, "film": {"formula": "TaN", "space_group": "P-62m", "lattice_lengths_A": [5.193, 5.193, 2.905], "face": "(10-10)", "cells_in_the_ending": 1, "outer_planes_before_relaxing": "TaN, TaN at 1.6 Å, TaN at 2.9 Å", "on_the_relaxed_bare_face": "each element's outermost atom lies at a depth of 0.0 Å for Ta and 0.1 Å for N", "note": "The lattice lengths are the unstrained crystal's, and the bare levels the strained film's.", "bare_work_function_eV": 3.78}, "fit": "4 cells of TaN(10-10) on 2 of BaZnO₂(0001), with [1-213] along [11-20], in 59.5 Å² and 144 atoms; the film is strained by +0.9% and −2.2% in the plane and +0.9% along its normal", "values": {"electron_barrier_eV": 0.54, "hole_barrier_eV": 3.44, "work_of_separation_J_per_m2": 3.43, "shortest_distance_across_A": 2.04, "interface_dipole_eV": 1.43}, "standard_errors": {}, "definitions": {"electron_barrier_eV": "The substrate's conduction edge less the Fermi level.", "hole_barrier_eV": "The Fermi level less the substrate's valence edge.", "work_of_separation_J_per_m2": "The energy to part the interface into two relaxed slabs, with the film still strained.", "shortest_distance_across_A": "The shortest distance between an atom of the substrate and one of the film.", "interface_dipole_eV": "How far joining raises the film's levels against the substrate's, from where a common vacuum level puts them."}, "search": ["the learned potential PET-MAD, with D3's dispersion, relaxed 108 placings of 9 pairs of endings, and has a work of separation of 3.53 J/m² for this one", "BaZnO₂(0001) is made neutral by a partly filled outer plane, and ends, before relaxing and in 2 cells of its face, in O, Zn₂ at 0.8 Å, Ba₂O₂ at 1.8 Å, O₂ at 2.2 Å", "TaN ends, before relaxing and in one cell of its face, in TaN, TaN at 1.6 Å, TaN at 2.9 Å"], "other_endings": ["in the same DFT with BaZnO₂ ending in Ba₂O, O₂ at 0.6 Å, Zn₂ at 1.4 Å, Ba₂O₂ at 2.4 Å, which ranks 0.29 J/m² behind: electron barrier 1.22 eV, hole barrier 2.76 eV, dipole +2.18 eV and work of separation 3.13 J/m², with a bare ionisation energy of 4.35 eV for BaZnO₂ and Ta–O nearest across (its joined cell's furthest atom, of O, moved 2.19 Å; less sure, for a rearranged joined cell and the start of a reaction or of mixing)", "in the same DFT with TaN ending in TaN, TaN at 1.4 Å, TaN at 3.0 Å, which ranks 0.62 J/m² behind: electron barrier 0.54 eV, hole barrier 3.44 eV, dipole +2.22 eV and work of separation 2.73 J/m², with a bare work function of 4.56 eV for TaN and Ta–O nearest across (its joined cell's furthest atom, of O, moved 1.58 Å; less sure, for a field in a slab, a rearranged joined cell, a rearranged bare slab and the start of a reaction or of mixing)"], "bonding": "shortest distance across 2.04 Å (N–Zn, the film's atom first); contacts within 1.17 times their covalent radii and 0.7 Å of both atoms' shortest: N–Zn 6.7 per nm² at 2.04–2.22 Å, Ta–O 10.1 per nm² at 2.10–2.16 Å, Ta–Zn 6.7 per nm² at 2.63–2.70 Å", "structure": {"cell_A": [[5.863, 0.0, 0.0], [0.0, 10.155, 0.0], [0.0, 0.0, 46.08]], "symbols": "O Ba Ba O O Zn Zn O O Ba Ba O O Zn Zn O O Ba Ba O O Zn Zn O O Ba Ba O O Zn Zn O O Ba Ba O O Zn Zn O O Ba Ba O O Zn Zn O O Ba Ba O O Zn Zn O O Ba Ba O O Zn Zn O O Ba Ba O O Zn Zn O Ta N N Ta Ta N Ta N N Ta Ta N Ta N N Ta Ta N Ta N N Ta Ta N Ta N N Ta Ta N Ta N N Ta Ta N Ta N N Ta Ta N Ta N N Ta Ta N Ta N N Ta Ta N Ta N N Ta Ta N Ta N N Ta Ta N Ta N N Ta Ta N", "substrate_atoms": 72, "positions_from_the_learned_potential_A": [[0.48, 2.33, 6.86], [1.73, 0.1, 7.02], [5.31, 4.64, 6.78], [3.47, 3.7, 7.85], [0.63, 8.07, 7.4], [4.93, 8.24, 8.32], [1.76, 3.04, 8.11], [3.65, 9.53, 8.7], [0.68, 4.42, 9.01], [4.81, 1.91, 9.16], [1.96, 6.72, 9.23], [1.62, 1.46, 9.43], [4.55, 6.75, 9.54], [2.48, 10.13, 10.28], [5.26, 5.14, 10.32], [1.67, 8.64, 11.16], [4.51, 3.64, 11.25], [4.89, 8.45, 11.54], [1.89, 3.33, 11.41], [3.77, 0.65, 11.68], [0.81, 5.74, 11.7], [4.65, 2.1, 12.55], [1.72, 7.18, 12.55], [3.44, 7.22, 13.39], [0.51, 2.15, 13.39], [2.03, 0.0, 13.67], [4.96, 5.08, 13.67], [3.44, 2.93, 13.95], [0.51, 8.01, 13.95], [4.65, 8.05, 14.79], [1.72, 2.97, 14.79], [3.75, 9.52, 15.63], [0.82, 4.44, 15.63], [4.85, 1.76, 15.91], [1.92, 6.83, 15.91], [1.6, 1.51, 16.18], [4.54, 6.59, 16.18], [2.43, 0.0, 17.02], [5.36, 5.08, 17.02], [1.6, 8.64, 17.86], [4.54, 3.56, 17.86], [4.85, 8.4, 18.14], [1.92, 3.32, 18.14], [3.75, 0.63, 18.42], [0.82, 5.71, 18.42], [4.65, 2.1, 19.26], [1.72, 7.18, 19.26], [3.44, 7.22, 20.09], [0.51, 2.15, 20.09], [2.03, 0.0, 20.37], [4.96, 5.08, 20.37], [3.44, 2.93, 20.65], [0.51, 8.01, 20.65], [4.67, 8.02, 21.52], [1.73, 2.94, 21.53], [3.48, 9.19, 22.54], [0.48, 4.06, 22.47], [4.97, 1.65, 22.41], [2.07, 6.77, 22.49], [1.65, 1.42, 22.87], [4.64, 6.52, 22.85], [2.52, 0.1, 23.93], [5.43, 5.13, 23.89], [1.66, 9.8, 25.79], [4.63, 4.62, 25.78], [5.2, 8.52, 24.85], [2.3, 3.35, 24.89], [4.1, 0.95, 24.61], [1.24, 5.78, 24.56], [4.59, 1.3, 26.33], [1.4, 6.24, 26.31], [3.22, 7.31, 25.9], [2.04, 9.98, 39.27], [2.55, 1.81, 39.3], [4.71, 3.06, 38.33], [4.09, 1.01, 37.99], [1.1, 0.98, 36.45], [2.85, 1.99, 36.49], [4.04, 0.98, 34.97], [4.65, 3.03, 34.68], [2.45, 1.76, 33.72], [0.37, 2.24, 33.44], [3.3, 2.24, 31.94], [5.03, 3.24, 31.92], [1.85, 9.87, 30.41], [2.47, 1.77, 30.17], [4.69, 3.04, 29.13], [4.04, 0.98, 28.92], [1.21, 0.92, 27.36], [2.83, 1.98, 27.42], [3.5, 7.44, 39.27], [4.02, 9.43, 39.3], [0.31, 0.52, 38.33], [5.56, 8.63, 37.99], [2.56, 8.59, 36.45], [4.31, 9.6, 36.49], [5.5, 8.6, 34.97], [0.25, 0.49, 34.68], [3.92, 9.37, 33.72], [1.83, 9.86, 33.44], [4.76, 9.86, 31.94], [0.64, 0.7, 31.92], [3.32, 7.33, 30.4], [3.94, 9.38, 30.17], [0.29, 0.51, 29.13], [5.49, 8.59, 28.86], [2.61, 8.63, 27.39], [4.32, 9.6, 27.42], [4.97, 4.9, 39.27], [5.48, 6.89, 39.3], [1.77, 8.14, 38.33], [1.16, 6.09, 37.99], [4.03, 6.05, 36.45], [5.78, 7.07, 36.49], [1.11, 6.06, 34.97], [1.72, 8.11, 34.68], [5.38, 6.84, 33.72], [3.3, 7.32, 33.44], [0.37, 7.32, 31.94], [2.1, 8.32, 31.92], [4.78, 4.79, 30.4], [5.4, 6.84, 30.17], [1.74, 8.13, 29.16], [1.12, 6.06, 28.94], [4.09, 6.07, 27.38], [5.8, 7.08, 27.39], [0.57, 2.36, 39.27], [1.09, 4.35, 39.3], [3.24, 5.6, 38.33], [2.62, 3.55, 37.99], [5.49, 3.52, 36.45], [1.38, 4.53, 36.49], [2.57, 3.52, 34.97], [3.18, 5.57, 34.68], [0.98, 4.3, 33.72], [4.77, 4.78, 33.44], [1.83, 4.78, 31.94], [3.57, 5.78, 31.92], [0.39, 2.25, 30.42], [1.01, 4.3, 30.17], [3.22, 5.57, 29.15], [2.57, 3.51, 28.88], [5.5, 3.63, 27.37], [1.39, 4.51, 27.42]], "relaxed_positions_A": [[0.48, 2.33, 6.86], [1.73, 0.1, 7.02], [5.31, 4.64, 6.78], [3.47, 3.7, 7.85], [0.63, 8.07, 7.4], [4.93, 8.24, 8.32], [1.76, 3.04, 8.11], [3.65, 9.53, 8.7], [0.68, 4.42, 9.01], [4.81, 1.91, 9.16], [1.96, 6.72, 9.23], [1.62, 1.46, 9.43], [4.55, 6.75, 9.54], [2.48, 10.13, 10.28], [5.26, 5.14, 10.32], [1.67, 8.64, 11.16], [4.51, 3.64, 11.25], [4.89, 8.45, 11.54], [1.89, 3.33, 11.41], [3.77, 0.65, 11.68], [0.81, 5.74, 11.7], [4.65, 2.1, 12.55], [1.72, 7.18, 12.55], [3.44, 7.22, 13.39], [0.51, 2.15, 13.39], [2.03, 0.0, 13.67], [4.96, 5.08, 13.67], [3.44, 2.93, 13.95], [0.51, 8.01, 13.95], [4.65, 8.05, 14.79], [1.72, 2.97, 14.79], [3.75, 9.52, 15.63], [0.82, 4.44, 15.63], [4.85, 1.76, 15.91], [1.92, 6.83, 15.91], [1.6, 1.51, 16.18], [4.54, 6.59, 16.18], [2.43, 0.0, 17.02], [5.36, 5.08, 17.02], [1.6, 8.64, 17.86], [4.54, 3.56, 17.86], [4.85, 8.4, 18.14], [1.92, 3.32, 18.14], [3.75, 0.63, 18.42], [0.82, 5.71, 18.42], [4.65, 2.1, 19.26], [1.72, 7.18, 19.26], [3.44, 7.22, 20.09], [0.51, 2.15, 20.09], [2.03, 0.0, 20.37], [4.96, 5.08, 20.37], [3.44, 2.93, 20.65], [0.51, 8.01, 20.65], [4.67, 8.03, 21.52], [1.73, 2.94, 21.53], [3.51, 9.24, 22.49], [0.51, 4.1, 22.46], [4.95, 1.67, 22.45], [2.07, 6.81, 22.54], [1.63, 1.39, 22.83], [4.64, 6.51, 22.83], [2.46, 0.08, 23.95], [5.41, 5.14, 23.92], [1.68, 9.73, 25.8], [4.6, 4.69, 25.79], [5.21, 8.56, 24.82], [2.3, 3.36, 24.86], [4.03, 0.94, 24.6], [1.22, 5.78, 24.57], [4.65, 1.35, 26.27], [1.45, 6.29, 26.3], [3.29, 7.36, 25.85], [2.08, 10.01, 39.24], [2.59, 1.84, 39.27], [4.75, 3.09, 38.3], [4.13, 1.04, 37.96], [1.14, 1.0, 36.42], [2.89, 2.02, 36.46], [4.08, 1.01, 34.94], [4.69, 3.06, 34.65], [2.49, 1.79, 33.69], [0.41, 2.27, 33.41], [3.34, 2.28, 31.91], [5.09, 3.28, 31.91], [1.88, 9.89, 30.4], [2.49, 1.78, 30.14], [4.7, 3.06, 29.16], [4.06, 1.0, 28.89], [1.2, 0.97, 27.39], [2.88, 2.02, 27.4], [3.55, 7.47, 39.24], [4.06, 9.46, 39.27], [0.35, 0.55, 38.3], [5.6, 8.65, 37.96], [2.6, 8.62, 36.42], [4.36, 9.63, 36.46], [5.54, 8.62, 34.94], [0.29, 0.52, 34.65], [3.96, 9.4, 33.69], [1.88, 9.88, 33.41], [4.81, 9.89, 31.91], [0.69, 0.74, 31.91], [3.35, 7.36, 30.4], [3.96, 9.4, 30.14], [0.31, 0.52, 29.15], [5.53, 8.61, 28.85], [2.62, 8.66, 27.36], [4.36, 9.61, 27.41], [5.01, 4.93, 39.24], [5.52, 6.92, 39.27], [1.82, 8.16, 38.3], [1.2, 6.12, 37.96], [4.07, 6.08, 36.42], [5.82, 7.09, 36.46], [1.15, 6.09, 34.94], [1.76, 8.13, 34.65], [5.42, 6.86, 33.69], [3.34, 7.34, 33.41], [0.41, 7.35, 31.91], [2.15, 8.35, 31.91], [4.82, 4.81, 30.41], [5.42, 6.86, 30.14], [1.77, 8.15, 29.15], [1.15, 6.08, 28.9], [4.09, 6.07, 27.35], [5.79, 7.1, 27.4], [0.61, 2.39, 39.24], [1.13, 4.38, 39.27], [3.28, 5.63, 38.3], [2.67, 3.58, 37.96], [5.54, 3.54, 36.42], [1.42, 4.55, 36.46], [2.61, 3.55, 34.94], [3.22, 5.59, 34.65], [1.03, 4.32, 33.69], [4.81, 4.81, 33.41], [1.88, 4.81, 31.91], [3.62, 5.82, 31.91], [0.42, 2.28, 30.4], [1.03, 4.32, 30.14], [3.25, 5.59, 29.14], [2.6, 3.53, 28.85], [5.53, 3.61, 27.39], [1.42, 4.52, 27.41]], "largest_force_eV_per_A": 0.071}, "notes_on_the_results": {"warnings": ["The slab of BaZnO₂ carries a field, by which its levels are put 0.16 eV lower at the interface than in its middle. The values are less sure for that.", "BaZnO₂'s bare levels, and so the dipole, are those of its partly filled plane, and may be far from a real surface's. So may the line-up, where the crystals hardly bond.", "The joined cell has rearranged, moving an atom of O in BaZnO₂ by 1.7 Å, and another search could end elsewhere.", "The crystals have begun to react or mix, and the values include that. These atoms have lost at least half of their shortest bonds to their own crystal, and are bonded to the other: 2 O of BaZnO₂ (from Zn to Ta) and 1 Zn of BaZnO₂ (from O to N).", "Alone, the slab of BaZnO₂ has rearranged, moving an atom of O by 2.4 Å. Its bare levels are that slab's, and the work is measured against it."]}, "run_times": ["structure search with the learned potential PET-MAD and D3 (144 atoms): 894 s on 16 vCPUs (AMD EPYC).", "r²SCAN+rVV10 potentials and edges of a bulk crystal in our DFT code (12 atoms): 10 s on 16 vCPUs (Intel Xeon).", "HSE06 band edges of a bulk crystal in our DFT code (12 atoms): 13 s on 16 vCPUs (AMD EPYC).", "r²SCAN+rVV10 relaxation of a slab in our DFT code, 6 runs (72 to 144 atoms): 55 to 897 s each on 16 vCPUs (AMD EPYC, Intel Xeon).", "r²SCAN+rVV10 single point of a slab in our DFT code, 7 runs (72 to 144 atoms): 55 to 410 s each on 16 vCPUs (AMD EPYC, Intel Xeon).", "r²SCAN+rVV10 relaxation of a slab in our DFT code (144 atoms): 1,636 s on 16 vCPUs (AMD EPYC)."]}